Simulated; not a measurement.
{"formula": "Ac2O(CN2)2", "space_group": "C2/c", "property": "band gap", "method": {"name": "HSE06, without phonons or spin–orbit coupling, but for the values that name the coupling", "program": "dft", "known_error": "In our tests on crystals other than halides to which it gave 4 to 6 eV, HSE06 missed 14 measured band gaps by 0.4 eV on average, nearly always too narrow, and 28 edges of absorption by as much, either way."}, "notes": ["HSE06's band edges were sought on its k-mesh, at points where the ground state's bands lie at or near their edges, and where its own levels pointed to a narrower gap. So a place that symmetry doesn't fix is usually taken from those bands, and is only rough.", "The change that spin–orbit coupling makes to the gap is from HSE06 made self-consistent with it.", "Coordinates of k are in the reciprocal axes of the conventional cell."], "structure": {"cell": {"a": 14.002, "b": 6.484, "c": 6.274, "beta": 105.42}, "sites": [["Ac", "8f", 0.1016, 0.215, 0.0771], ["C", "8f", 0.1511, 0.2719, 0.6124], ["O", "4e", 0, 0.9766, 0.25], ["N", "8f", 0.0916, 0.3795, 0.478], ["N", "8f", 0.2066, 0.1583, 0.7466]], "relaxed_in": "r²SCAN", "starting_structure": "a guess, made by putting other elements into another crystal's structure, and relaxing or resizing it with learned potentials"}, "values": {"band_gap_eV": 4.84, "gap_type": "indirect", "valence_top_at": "zone-boundary point k = (0.5, 0.5, −0.5)", "conduction_bottom_at": "near k = (0.23, 0, −0.34)", "least_direct_gap_eV": 5.1, "least_direct_gap_at": "near k = (0.33, 0, −0.42)", "band_gap_with_spin_orbit_eV": 4.77, "least_direct_gap_with_spin_orbit_eV": 5.06}, "ground_state": {"method": "r²SCAN", "program": "dft", "energy_above_hull_meV_per_atom": 0, "band_gap_eV": 4.07, "band_gap_with_spin_orbit_eV": 4.01, "magnetic_order": "none"}, "run_times": {"this_property": ["HSE06 single point with band energies, 2 runs (18 atoms): 12 s (24 k-points, bands at 8 k-points) and 16 s (15 k-points, bands at 3 k-points) on 16 vCPUs.", "HSE06+SOC single point with band energies (18 atoms, 15 k-points, bands at 3 k-points): 16 min on 32 vCPUs (Intel Xeon).", "Together these used 8.8 vCPU-hours."]}}